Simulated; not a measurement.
{"series": "Adsorption of CHx on hydroxylated monoclinic HfO₂(-111), with 2.3 terminal OH and 2.3 bridging OH per nm²", "what_changes": "the number of H", "about": "These values are gathered from the members' own records, and the series may have further members that aren't given here. A pair of members is compared in the methods that have both. The methods disagree on it if two put it in opposite orders, each by more than any stated margin, and it's otherwise too close to tell if one is within that margin. Signs are counted likewise. A percentage is null where the mean size is within the margin. Agreement between methods doesn't show that they're right.", "quantities": [{"quantity": "adsorption energy, in eV", "methods_and_checks": ["Plane-wave PAW DFT, with one adsorbate in a periodic slab's cell. A learned potential proposed the poses, r²SCAN+rVV10 relaxed the best, and the other functionals took its lowest structure, which they relaxed again on metals and left as it was elsewhere, so another form may be lower in them. Each value is for the lowest structure found in which the adsorbate stays whole, counted from the clean slab and the free adsorbate, and is negative for binding. A member that reacted in every start, or in effect in its lowest structure, is missing. Reactions weren't searched for and no barrier was calculated, so a member with no remark on a lower product may be only metastable too. Members can also differ in their cell, as each one's coverage shows, and unlike surfaces in their slab's thickness and in how fully they're ended."], "members": [{"member": "CH2", "note": "0.8 per nm²; C bonded to the surface's Hf at 2.26 Å, with 1 Hf–O bond of the slab opened; the search also met a lower product of a reaction, at -3.78 eV in r²SCAN+rVV10; its class is unchecked against measurements", "r²SCAN+rVV10": -2.62, "rev-vdW-DF2": -2.81, "RPBE-D3": -2.61, "HSE06-D3": -2.83, "ωB97M-V": -2.91}, {"member": "CH3", "note": "0.8 per nm²; C bonded to the surface's Hf at 2.78 Å; its class is unchecked against measurements", "r²SCAN+rVV10": -0.51, "rev-vdW-DF2": -0.46, "RPBE-D3": -0.45, "HSE06-D3": -0.51, "ωB97M-V": -0.51}, {"member": "CH4", "note": "0.8 per nm²; C partly bonded to the surface's Hf at 3.14 Å; its class is unchecked against measurements", "r²SCAN+rVV10": -0.3, "rev-vdW-DF2": -0.21, "RPBE-D3": -0.25, "HSE06-D3": -0.31, "ωB97M-V": -0.31}], "agreement": {"margin": 0.05, "all methods": {"on_each_member's_sign": {"agree": 3, "disagree": 0}, "on_each_pair's_order": {"agree": 3, "disagree": 0}}, "rev-vdW-DF2 against r²SCAN+rVV10": {"on_each_member's_sign": {"agree": 3, "disagree": 0}, "on_each_pair's_order": {"agree": 3, "disagree": 0}, "mean_difference": -0.0167, "mean_absolute_difference_as_percent_of_the_mean_size": 9.6, "mean_absolute_difference_in_changes_between_members_as_percent_of_their_mean_size": 12.1}, "RPBE-D3 against r²SCAN+rVV10": {"on_each_member's_sign": {"agree": 3, "disagree": 0}, "on_each_pair's_order": {"agree": 3, "disagree": 0}, "mean_difference": 0.04, "mean_absolute_difference_as_percent_of_the_mean_size": 3.5, "mean_absolute_difference_in_changes_between_members_as_percent_of_their_mean_size": 2.2}, "HSE06-D3 against r²SCAN+rVV10": {"on_each_member's_sign": {"agree": 3, "disagree": 0}, "on_each_pair's_order": {"agree": 3, "disagree": 0}, "mean_difference": -0.0733, "mean_absolute_difference_as_percent_of_the_mean_size": 6.4, "mean_absolute_difference_in_changes_between_members_as_percent_of_their_mean_size": 9.1}, "ωB97M-V against r²SCAN+rVV10": {"on_each_member's_sign": {"agree": 3, "disagree": 0}, "on_each_pair's_order": {"agree": 3, "disagree": 0}, "mean_difference": -0.1, "mean_absolute_difference_as_percent_of_the_mean_size": 8.7, "mean_absolute_difference_in_changes_between_members_as_percent_of_their_mean_size": 12.5}}}]}